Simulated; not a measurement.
{"series": "Adsorption of Ta(NMe2)5 on NHx-ended nitrides", "what_changes": "the nitride", "about": "These values are gathered from the members' own records, and the series may have further members that aren't given here. A pair of members is compared in the methods that have both. The methods disagree on it if two put it in opposite orders, each by more than any stated margin, and it's otherwise too close to tell if one is within that margin. Signs are counted likewise. A percentage is null where the mean size is within the margin. Agreement between methods doesn't show that they're right.", "quantities": [{"quantity": "adsorption energy, in eV", "methods_and_checks": ["Plane-wave PAW DFT, with one adsorbate in a periodic slab's cell. A learned potential proposed the poses, r²SCAN+rVV10 relaxed the best, and the other functionals took its lowest structure, which they relaxed again on metals and left as it was elsewhere, so another form may be lower in them. Each value is for the lowest structure found in which the adsorbate stays whole, counted from the clean slab and the free adsorbate, and is negative for binding. A member that reacted in every start, or in effect in its lowest structure, is missing. Reactions weren't searched for and no barrier was calculated, so a member with no remark on a lower product may be only metastable too. Members can also differ in their cell, as each one's coverage shows, and unlike surfaces in their slab's thickness and in how fully they're ended."], "members": [{"member": "AlN(0001), with NH₂ on three in four of the top Al atoms and NH₃ on the rest", "note": "1.0 per nm²; no bond to the surface; without the slab its periodic images attract it by 0.07 eV in r²SCAN+rVV10; its class is unchecked against measurements", "r²SCAN+rVV10": -0.83, "rev-vdW-DF2": -0.72, "RPBE-D3": -0.83, "HSE06-D3": -0.88, "ωB97M-V": -0.94}, {"member": "β-Si₃N₄(0001) with 6.0 NH₂ and 6.0 NH per nm²", "note": "0.7 per nm²; no bond to the surface; its class is unchecked against measurements", "r²SCAN+rVV10": -0.73, "rev-vdW-DF2": -0.59, "RPBE-D3": -0.75, "HSE06-D3": -0.8, "ωB97M-V": -0.8}, {"member": "TiN(111), with a full layer of NH in the places of the next N", "note": "0.7 per nm²; no bond to the surface; its class is unchecked against measurements", "r²SCAN+rVV10": -0.85, "rev-vdW-DF2": -0.69, "vdW-DF2": -0.76}, {"member": "GaN(0001), with NH₂ on three in four of the top Ga atoms and NH₃ on the rest", "note": "1.0 per nm²; no bond to the surface; its class is unchecked against measurements", "r²SCAN+rVV10": -0.82, "rev-vdW-DF2": -0.68, "RPBE-D3": -0.78, "HSE06-D3": -0.85, "ωB97M-V": -0.91}, {"member": "θ-TaN(0001), with a full layer of NH in the places of the next N", "note": "1.1 per nm²; no bond to the surface; without the slab its periodic images attract it by 0.14 eV in r²SCAN+rVV10; its class is unchecked against measurements", "r²SCAN+rVV10": -1.03, "rev-vdW-DF2": -0.87, "vdW-DF2": -0.93}], "agreement": {"margin": 0.05, "all methods": {"on_each_member's_sign": {"agree": 5, "disagree": 0}, "on_each_pair's_order": {"agree": 6, "disagree": 0, "too_close_to_tell": 4}}, "rev-vdW-DF2 against r²SCAN+rVV10": {"on_each_member's_sign": {"agree": 5, "disagree": 0}, "on_each_pair's_order": {"agree": 7, "disagree": 0, "too_close_to_tell": 3}, "mean_difference": 0.142, "mean_absolute_difference_as_percent_of_the_mean_size": 16.7, "mean_absolute_difference_in_changes_between_members_as_percent_of_their_mean_size": 19.0}, "RPBE-D3 against r²SCAN+rVV10": {"on_each_member's_sign": {"agree": 3, "disagree": 0}, "on_each_pair's_order": {"agree": 1, "disagree": 0, "too_close_to_tell": 2}, "mean_difference": 0.00667, "mean_absolute_difference_as_percent_of_the_mean_size": 2.5, "mean_absolute_difference_in_changes_between_members_as_percent_of_their_mean_size": 60.0}, "HSE06-D3 against r²SCAN+rVV10": {"on_each_member's_sign": {"agree": 3, "disagree": 0}, "on_each_pair's_order": {"agree": 1, "disagree": 0, "too_close_to_tell": 2}, "mean_difference": -0.05, "mean_absolute_difference_as_percent_of_the_mean_size": 6.3, "mean_absolute_difference_in_changes_between_members_as_percent_of_their_mean_size": 40.0}, "ωB97M-V against r²SCAN+rVV10": {"on_each_member's_sign": {"agree": 3, "disagree": 0}, "on_each_pair's_order": {"agree": 2, "disagree": 0, "too_close_to_tell": 1}, "mean_difference": -0.09, "mean_absolute_difference_as_percent_of_the_mean_size": 11.3, "mean_absolute_difference_in_changes_between_members_as_percent_of_their_mean_size": 40.0}, "vdW-DF2 against r²SCAN+rVV10": {"on_each_member's_sign": {"agree": 2, "disagree": 0}, "on_each_pair's_order": {"agree": 1, "disagree": 0}, "mean_difference": 0.095, "mean_absolute_difference_as_percent_of_the_mean_size": 10.1, "mean_absolute_difference_in_changes_between_members_as_percent_of_their_mean_size": 5.6}}}]}